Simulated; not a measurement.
{"formula": "LaGaOS2", "space_group": "Pca2_1", "property": "lattice thermal conductivity", "of": {"temperature_K": 300}, "method": {"name": "the phonons' Boltzmann equation with three-phonon, four-phonon and isotope scattering, and wave-like tunnelling between branches, on forces from r²SCAN", "program": "The DFT code, phono3py 4.13 and FourPhonon 1.3, with our own scripts for the force constants", "known_error": "In our test of r²SCAN near 300 K on 44 crystals that are bonded in three dimensions, it lay typically 13% above single crystals' measured values and 50% above polycrystals', and one in ten was off by a factor of 2."}, "notes": ["The crystal is taken as perfectly ordered, and any mixing of its elements on one kind of site, as in a solid solution, would usually lower the conductivity, and greatly if their masses differ widely.", "The conductivity is a mean over directions, for the perfect lattice as it is at 0 K, whether or not that survives to this temperature.", "The force constants were fitted to the forces in 70 randomly displaced supercells, with Born charges found by perturbation theory with r²SCAN.", "The strongest bonds set the cubic forces' share, which says little of a loosely held atom.", "The carriers' medians are weighted by the heat that each mode carries, and that of the free path needn't be the product of the other two. These medians follow whichever modes still carry the heat, so more scattering can raise them.", "The carriers' speed along a direction is only its part that way, and the figures that name no direction are of the mean.", "Branches are counted from the lowest at each wavevector.", "The phonons' mesh has 315 wavevectors, and a listed mode's share of the heat is that of all its equivalent wavevectors together. The modes nearest Γ also stand for the longer waves that the mesh misses, so their shares, and those of the lowest frequencies, depend on the mesh.", "Tunnelling between branches is in the conductivity, and is left out of the shares of the heat and of the medians.", "An element's sites are numbered in the order in which the structure lists them.", "Wavevectors q are in the reciprocal axes of the conventional cell.", "The remaining notes are on the crystal's structure and ground state.", "The gap in r²SCAN is typically 20 to 30% too narrow, by our tests."], "caution": "The crystal's structure or ground state is in some doubt; see the notes after the results.", "structure": {"cell": {"a": 5.909, "b": 11.695, "c": 5.845}, "sites": [["La", "4a", 0.0011, 0.103, 0], ["Ga", "4a", 0.0758, 0.4009, 0.4155], ["O", "4a", 0.2495, 0.9991, 0.2479], ["S", "4a", 0.0091, 0.7745, 0.0024], ["S", "4a", 0.048, 0.4197, 0.0204]], "relaxed_in": "r²SCAN", "starting_structure": "a guess, made by putting other elements into another crystal's structure, and relaxing or resizing it with learned potentials"}, "values": {"conductivity_W_per_m_K": 5.1, "conductivity_by_axis_W_per_m_K": {"a": 5.5, "b": 2.9, "c": 6.8}, "isotopically_pure_conductivity_W_per_m_K": 5.1, "conductivity_in_100_nm_grains_W_per_m_K": 3.2, "conductivity_by_axis_within_one_100_nm_grain_W_per_m_K": {"a": 3.8, "b": 1.4, "c": 4.6}, "frequency_below_which_heat_is_carried_in_100_nm_grains_cm-1": {"50%": 65, "90%": 285}, "percent_of_heat_by_the_lowest_three_branches_in_100_nm_grains": 53, "lattice_thermal_diffusivity_mm2_per_s": 2.8, "isochoric_heat_capacity_MJ_per_m3_K": 1.81, "heat_carriers": {"median_free_path_nm": 43, "median_speed_km_per_s": 2.4, "median_lifetime_ps": 17, "percent_of_heat_capacity_that_carries_half_the_heat": 1.1}, "heat_carriers_along_the_best_direction": {"median_speed_km_per_s": 1.9, "median_lifetime_ps": 13, "percent_of_heat_capacity_that_carries_half_the_heat": 1.0}, "heat_carriers_along_the_worst_direction": {"median_speed_km_per_s": 1.8, "median_lifetime_ps": 49, "percent_of_heat_capacity_that_carries_half_the_heat": 0.11}, "frequency_below_which_heat_is_carried_cm-1": {"50%": 49, "90%": 139}, "percent_of_heat_by_frequency_cm-1": {"0 to 50": 50, "50 to 100": 34, "100 to 150": 6, "150 to 200": 2, "200 to 250": 0, "250 to 300": 2, "300 to 350": 3, "over 350": 2}, "percent_of_heat_by_branch": {"1": 23, "2": 24, "3": 21, "4": 6, "5": 5, "6": 2, "7 to 60": 20}, "modes_that_carry_the_most_heat": [{"branch": 3, "at": "q = (0, 1/5, 0)", "equivalent_wavevectors": 2, "frequency_cm-1": 24, "speed_km_per_s": 4.0, "lifetime_ps": 160, "percent_of_heat": 5.1}, {"branch": 1, "at": "q = (1/7, 0, 0)", "equivalent_wavevectors": 2, "frequency_cm-1": 22, "speed_km_per_s": 2.7, "lifetime_ps": 120, "percent_of_heat": 2.7}, {"branch": 3, "at": "q = (0, 0, 1/9)", "equivalent_wavevectors": 2, "frequency_cm-1": 34, "speed_km_per_s": 5.2, "lifetime_ps": 43, "percent_of_heat": 2.6}, {"branch": 2, "at": "q = (0, 0, 1/9)", "equivalent_wavevectors": 2, "frequency_cm-1": 17, "speed_km_per_s": 2.7, "lifetime_ps": 160, "percent_of_heat": 2.6}, {"branch": 3, "at": "q = (0, 1/5, 1/9)", "equivalent_wavevectors": 4, "frequency_cm-1": 40, "speed_km_per_s": 4.5, "lifetime_ps": 27, "percent_of_heat": 2.1}, {"branch": 1, "at": "q = (0, 1/5, 1/9)", "equivalent_wavevectors": 4, "frequency_cm-1": 23, "speed_km_per_s": 2.5, "lifetime_ps": 79, "percent_of_heat": 2.0}, {"branch": 3, "at": "q = (1/7, 0, 1/9)", "equivalent_wavevectors": 4, "frequency_cm-1": 47, "speed_km_per_s": 4.2, "lifetime_ps": 24, "percent_of_heat": 2.0}, {"branch": 1, "at": "q = (1/7, 1/5, 1/9)", "equivalent_wavevectors": 8, "frequency_cm-1": 29, "speed_km_per_s": 2.3, "lifetime_ps": 42, "percent_of_heat": 1.7}], "heat_capacity_weighted_anharmonic_linewidth_percent_of_frequency": 1.4, "cubic_forces_at_classical_thermal_displacements_percent_of_harmonic": 17, "four_phonon_percent_of_heat_carrying_phonons_scattering": 5, "tunnelling_percent_of_conductivity": 4}, "ground_state": {"method": "r²SCAN", "program": "dft", "energy_above_hull_meV_per_atom": 0, "magnetic_order": "none"}, "notes_on_the_results": {"notes": ["The conductivity would be 5% higher without four-phonon scattering, and 1% lower in the relaxation-time approximation.", "Our own correction for the longest sound waves, which phono3py's mesh samples poorly, gives 13% of the conductivity.", "The grains' walls are taken to scatter every phonon. The conductivity in grains includes 0.22 W/(m K) of tunnelling, which was calculated again with the walls' scattering added to the modes' widths. The values by axis within one grain include tunnelling.", "Tunnelling isn't calculated again for the mean values without four-phonon scattering and with one isotope of each element, but is held at 0.21 W/(m K).", "By the fitted force constants, the lowest optical mode at Γ is 53 cm⁻¹, moving the atoms mostly along a, with 40% of its kinetic energy on Ga, 38% on La and 19% on S (18% on S2); and the lowest mode of the waves that double the cell, at q = (0, 1/2, 0), is 32 cm⁻¹, moving the atoms mostly along c, with 83% of its kinetic energy on La. Under 40 cm⁻¹ the fit can be off by tens of cm⁻¹, and can hide a weak instability. A mode can be low because its atoms are heavy, so these shares needn't show which atom is held most loosely.", "A separate calculation of its harmonic spectrum, by frozen waves, found no imaginary mode at its own wavevectors.", "The remaining notes are on the crystal's structure and ground state.", "Learned potentials relaxed some other structures of this formula and put them higher, and DFT didn't calculate them, so one may still be lower."]}, "run_times": {"this_property": ["Drawing of randomly displaced supercells: 1 s on 4 vCPUs (AMD EPYC).", "r²SCAN single point, 52 runs: from 10 s (80 atoms, 2 k-points) to 31 s (100 atoms, 6 k-points) on 16 vCPUs (AMD EPYC), summing to 13 min.", "r²SCAN single point, 22 runs: from 13 s (60 atoms, 2 k-points) to 29 s (100 atoms, 1 k-point) on 4 vCPUs (AMD EPYC), summing to 7.9 min.", "r²SCAN DFPT permittivity and Born charges with their ground state (20 atoms, 48 k-points, further k-points of its own for the field's response): 35 s on 16 vCPUs (AMD EPYC).", "phono3py and FourPhonon, phonon Boltzmann transport with three-phonon scattering and randomly sampled four-phonon processes, after a fit of force constants to given forces (20 atoms, 315 three-phonon q-points): 6.7 min on 16 vCPUs (AMD EPYC).", "Together these used 6.0 vCPU-hours."]}}